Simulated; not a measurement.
{"material": "F-43m GaSb(110) on C2/m SrBi₂O₄(100)", "family": "junctions of semiconductors and insulators", "design": {"substrate": "SrBi2O4", "film": "GaSb", "fit": 1}, "method": "One abrupt interface between two stoichiometric slabs in vacuum, at 0 K, with the film strained to the substrate. Indices are on the axes of each space group's standard setting. Each crystal was relaxed beforehand in r²SCAN+rVV10 in VASP. The learned potential PET-MAD ranked its faces and endings, and with D3 chose the arrangement, and but for magnetic metals and some other magnets set the film's thinning and inner displacements and each slab's far face, which DFT holds as they are. r²SCAN+rVV10 in our DFT code (PAW, 480 eV, dipole correction) relaxed up to 6 Å on each side of the interface, and the same atoms of each slab alone, for up to three pairs of endings. The values are those of the pair with the highest work of separation less the cost of its two cuts, which is the potential's less what the bare slabs gain in DFT. Band edges are those of the unstrained bulk crystals in HSE06, plus any spin–orbit shift from r²SCAN in VASP, lined up by the atoms' potentials in each slab's middle, and followed to the interface along any field there.", "check_against_measurements": {"summary": "The valence offsets were compared with published measurements on 103 pairs, whatever face was measured, and the conduction offsets on 40, many of them derived from measured gaps. They were 0.91 and 0.93 eV off (root mean square). Half of the valence offsets were within 0.38 eV, but 19 missed by over 1 eV, and the worst by 3.9 eV. Sorted afterwards, those with a face that is said to be made neutral by a partly filled plane, or with a warning of a field, did no better than predicting no change, and those with a gap of over 6 eV were about 1.2 eV off. The work and the dipole are unchecked. About a fifth of the library was added after this comparison: most of its magnets, ordered alloys and semimetals, every crystal of over 24 atoms, and those with Pr, Nd or a noble gas.", "properties": {"valence offset": {"bar": "missed, with a mean error in a change of 0.92 eV, against a bar of 0.35 and 1.76 for predicting no change", "least_change_taken_as_resolved": "0.95 eV"}, "conduction offset": {"bar": "missed, with a mean error in a change of 0.70 eV, against a bar of 0.35 and 1.42 for predicting no change", "least_change_taken_as_resolved": "0.95 eV"}}}, "known_limit": "Our DFT code often warns that a k-mesh, which is shifted off Γ, lacks the crystal's symmetry. For 107 bulk crystals with that warning, the HSE06 gaps were within 0.1 eV of VASP's. Its effect on the slabs is untested.", "warnings": ["Nothing tests how far the two crystals would react in time, or whether this interface could be grown. Other faces, endings or oxygen contents can give very different values."], "substrate": {"formula": "SrBi2O4", "space_group": "C2/m", "lattice_lengths_A": [19.207, 4.337, 6.036], "face": "(100)", "cells_in_the_ending": 1, "outer_planes_before_relaxing": "BiO₂, Bi at 0.4 Å, O at 1.9 Å, O at 2.5 Å", "on_the_relaxed_bare_face": "each element's outermost atom lies at a depth of 0.0 Å for Bi, 0.3 Å for O and 3.1 Å for Sr", "hse06_gap_eV": 3.53, "r2scan_rvv10_gap_without_spin_orbit_coupling_eV": 2.99, "spin_orbit_coupling_included": true, "bare_ionisation_energy_eV": 5.38, "bare_electron_affinity_eV": 1.85}, "film": {"formula": "GaSb", "space_group": "F-43m", "lattice_lengths_A": [6.11, 6.11, 6.11], "face": "(110)", "cells_in_the_ending": 1, "outer_planes_before_relaxing": "GaSb, GaSb at 2.2 Å", "on_the_relaxed_bare_face": "each element's outermost atom lies at a depth of 0.0 Å for Sb and 0.8 Å for Ga", "note": "The lattice lengths are the unstrained crystal's, and the bare levels the strained film's.", "hse06_gap_eV": 0.61, "r2scan_rvv10_gap_without_spin_orbit_coupling_eV": 0.49, "spin_orbit_coupling_included": true, "bare_ionisation_energy_eV": 4.55, "bare_electron_affinity_eV": 3.93}, "fit": "1 cell of GaSb(110) on 1 of SrBi₂O₄(100), with [1-10] along [010], in 26.2 Å² and 50 atoms; the film is strained by +0.4% and −1.2% in the plane and +0.5% along its normal", "values": {"valence_offset_eV": 2.88, "conduction_offset_eV": -0.04, "work_of_separation_J_per_m2": 0.37, "shortest_distance_across_A": 1.97, "interface_dipole_eV": 2.04, "alignment": "between types I and II, as the two conduction edges are nearly level"}, "standard_errors": {}, "definitions": {"valence_offset_eV": "The film's valence edge less the substrate's.", "conduction_offset_eV": "The film's conduction edge less the substrate's.", "work_of_separation_J_per_m2": "The energy to part the interface into two relaxed slabs, with the film still strained.", "shortest_distance_across_A": "The shortest distance between an atom of the substrate and one of the film.", "interface_dipole_eV": "How far joining raises the film's levels against the substrate's, from where a common vacuum level puts them."}, "search": ["the learned potential PET-MAD, with D3's dispersion, relaxed 32 placings, and has a work of separation of 0.42 J/m² for this one", "SrBi₂O₄ ends, before relaxing and in one cell of its face, in BiO₂, Bi at 0.4 Å, O at 1.9 Å, O at 2.5 Å", "GaSb ends, before relaxing and in one cell of its face, in GaSb, GaSb at 2.2 Å"], "other_endings": [], "bonding": "shortest distance across 1.97 Å (Ga–O, the film's atom first); contacts within 1.17 times their covalent radii and 0.7 Å of both atoms' shortest: Ga–O 3.8 per nm² at 1.97 Å, Sb–Bi 3.8 per nm² at 3.34 Å", "structure": {"cell_A": [[4.337, 0.0, 0.0], [0.0, 6.036, 0.0], [0.0, 0.0, 53.76]], "symbols": "Bi O O Bi O O Sr Sr O O Bi O O Bi Bi O O Bi O O Sr Sr O O Bi O O Bi Ga Sb Ga Sb Ga Sb Ga Sb Ga Sb Ga Sb Ga Sb Ga Sb Ga Sb Ga Sb Ga Sb", "substrate_atoms": 28, "positions_from_the_learned_potential_A": [[2.17, 3.1, 6.6], [0.0, 3.73, 6.9], [2.17, 5.21, 6.94], [4.34, 5.89, 7.02], [2.17, 2.38, 8.49], [0.0, 5.84, 9.04], [0.0, 3.43, 9.66], [2.17, 0.56, 10.18], [2.17, 4.19, 10.81], [0.0, 1.6, 11.35], [2.17, 4.11, 12.82], [0.0, 4.8, 12.97], [2.17, 0.24, 12.97], [4.34, 0.89, 13.26], [0.0, 3.79, 16.15], [2.17, 4.43, 16.44], [0.0, 5.92, 16.44], [2.17, 0.56, 16.59], [4.34, 3.08, 18.06], [2.17, 0.5, 18.62], [2.17, 4.09, 19.14], [4.34, 1.26, 19.76], [4.33, 4.88, 20.3], [2.18, 2.4, 21.06], [0.02, 4.71, 22.33], [2.21, 5.25, 23.31], [0.04, 0.81, 22.39], [2.17, 1.56, 22.95], [2.22, 4.24, 46.38], [0.05, 2.97, 47.16], [0.06, 1.71, 44.81], [2.22, 0.19, 44.68], [2.23, 4.69, 42.53], [0.06, 3.17, 42.56], [0.05, 1.68, 40.37], [2.22, 0.17, 40.37], [2.22, 4.7, 38.2], [0.05, 3.19, 38.2], [0.05, 1.68, 36.03], [2.22, 0.17, 36.03], [2.22, 4.7, 33.86], [0.05, 3.19, 33.86], [0.05, 1.68, 31.69], [2.22, 0.17, 31.69], [2.22, 4.72, 29.48], [0.05, 3.21, 29.57], [0.05, 1.7, 27.43], [2.22, 0.2, 27.31], [2.21, 4.61, 25.17], [0.05, 3.1, 25.26]], "relaxed_positions_A": [[2.17, 3.1, 6.6], [0.0, 3.73, 6.9], [2.17, 5.21, 6.94], [4.34, 5.89, 7.02], [2.17, 2.38, 8.49], [0.0, 5.84, 9.04], [0.0, 3.43, 9.66], [2.17, 0.56, 10.18], [2.17, 4.19, 10.81], [0.0, 1.6, 11.35], [2.17, 4.11, 12.82], [0.0, 4.8, 12.97], [2.17, 0.24, 12.97], [4.34, 0.89, 13.26], [0.0, 3.79, 16.15], [2.17, 4.43, 16.44], [0.0, 5.92, 16.44], [2.17, 0.56, 16.59], [4.34, 3.08, 18.06], [2.17, 0.52, 18.61], [2.17, 4.11, 19.16], [4.34, 1.27, 19.81], [4.33, 4.89, 20.28], [2.18, 2.41, 21.07], [0.02, 4.68, 22.32], [2.21, 5.2, 23.28], [0.05, 0.78, 22.38], [2.17, 1.53, 22.96], [2.22, 4.25, 46.38], [0.05, 2.98, 47.15], [0.06, 1.72, 44.8], [2.23, 0.2, 44.67], [2.23, 4.69, 42.52], [0.06, 3.18, 42.56], [0.06, 1.69, 40.37], [2.22, 0.18, 40.37], [2.22, 4.71, 38.2], [0.06, 3.2, 38.2], [0.06, 1.69, 36.03], [2.22, 0.18, 36.03], [2.22, 4.71, 33.86], [0.06, 3.2, 33.86], [0.06, 1.69, 31.69], [2.22, 0.18, 31.69], [2.22, 4.73, 29.48], [0.06, 3.22, 29.56], [0.06, 1.69, 27.45], [2.23, 0.19, 27.28], [2.22, 4.59, 25.15], [0.05, 3.06, 25.24]], "largest_force_eV_per_A": 0.029}, "run_times": ["structure search with the learned potential PET-MAD and D3 (50 atoms): 232 s on 16 vCPUs (AMD EPYC).", "r²SCAN+rVV10 potentials and edges of a bulk crystal in our DFT code, 2 runs (2 to 14 atoms): 4 to 9 s each on 16 vCPUs (AMD EPYC).", "HSE06 band edges of a bulk crystal in our DFT code, 2 runs (2 to 14 atoms): 8 to 13 s each on 16 vCPUs (AMD EPYC).", "r²SCAN+rVV10 relaxation of a slab in our DFT code, 3 runs (22 to 50 atoms): 22 to 187 s each on 16 vCPUs (AMD EPYC, Intel Xeon).", "r²SCAN+rVV10 single point of a slab in our DFT code, 3 runs (22 to 50 atoms): 15 to 66 s each on 16 vCPUs (AMD EPYC, Intel Xeon)."]}